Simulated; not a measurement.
{"material": "I-42d CaGeN₂(001) on C2/m As₂Te₃(001)", "family": "junctions of semiconductors and insulators", "design": {"substrate": "As2Te3", "film": "CaGeN2", "fit": 1}, "method": "One abrupt interface between two stoichiometric slabs in vacuum, at 0 K, with the film strained to the substrate. Indices are on the axes of each space group's standard setting. Each crystal was relaxed beforehand in r²SCAN+rVV10 in VASP. The learned potential PET-MAD ranked its faces and endings, and with D3 chose the arrangement, and but for magnetic metals and some other magnets set the film's thinning and inner displacements and each slab's far face, which DFT holds as they are. r²SCAN+rVV10 in our DFT code (PAW, 480 eV, dipole correction) relaxed up to 6 Å on each side of the interface, and the same atoms of each slab alone, for up to three pairs of endings. The values are those of the pair with the highest work of separation less the cost of its two cuts, which is the potential's less what the bare slabs gain in DFT. Band edges are those of the unstrained bulk crystals in HSE06, plus any spin–orbit shift from r²SCAN in VASP, lined up by the atoms' potentials in each slab's middle, and followed to the interface along any field there.", "check_against_measurements": {"summary": "The valence offsets were compared with published measurements on 103 pairs, whatever face was measured, and the conduction offsets on 40, many of them derived from measured gaps. They were 0.91 and 0.93 eV off (root mean square). Half of the valence offsets were within 0.38 eV, but 19 missed by over 1 eV, and the worst by 3.9 eV. Sorted afterwards, those with a face that is said to be made neutral by a partly filled plane, or with a warning of a field, did no better than predicting no change, and those with a gap of over 6 eV were about 1.2 eV off. The work and the dipole are unchecked. About a fifth of the library was added after this comparison: most of its magnets, ordered alloys and semimetals, every crystal of over 24 atoms, and those with Pr, Nd or a noble gas.", "properties": {"valence offset": {"bar": "missed, with a mean error in a change of 0.92 eV, against a bar of 0.35 and 1.76 for predicting no change", "least_change_taken_as_resolved": "0.95 eV"}, "conduction offset": {"bar": "missed, with a mean error in a change of 0.70 eV, against a bar of 0.35 and 1.42 for predicting no change", "least_change_taken_as_resolved": "0.95 eV"}}}, "known_limit": "Our DFT code often warns that a k-mesh, which is shifted off Γ, lacks the crystal's symmetry. For 107 bulk crystals with that warning, the HSE06 gaps were within 0.1 eV of VASP's. Its effect on the slabs is untested.", "warnings": ["Spin–orbit coupling may close or invert As₂Te₃'s gap, which these edges don't allow for, so they may be out by a few tenths of an eV.", "Nothing tests how far the two crystals would react in time, or whether this interface could be grown. Other faces, endings or oxygen contents can give very different values."], "caution": "Some of these results are doubtful; see the notes after them.", "substrate": {"formula": "As2Te3", "space_group": "C2/m", "lattice_lengths_A": [14.653, 4.022, 10.022], "face": "(001)", "cells_in_the_ending": 1, "outer_planes_before_relaxing": "As, Te at 1.0 Å, Te at 1.5 Å, As at 3.0 Å", "on_the_relaxed_bare_face": "each element's outermost atom lies at a depth of 0.0 Å for As and 0.8 Å for Te", "hse06_gap_eV": 0.67, "r2scan_rvv10_gap_without_spin_orbit_coupling_eV": 0.57, "spin_orbit_coupling_included": true, "bare_ionisation_energy_eV": 4.89, "bare_electron_affinity_eV": 4.22}, "film": {"formula": "CaGeN2", "space_group": "I-42d", "lattice_lengths_A": [5.435, 5.435, 7.067], "face": "(001)", "cells_in_the_ending": 1, "outer_planes_before_relaxing": "N, CaGe at 0.9 Å, N₂ at 1.8 Å, CaGe at 2.7 Å (the cut goes through a plane of N₂, and leaves it partly filled, with N)", "on_the_relaxed_bare_face": "each element's outermost atom lies at a depth of 0.0 Å for N, 0.3 Å for Ca and 0.6 Å for Ge", "note": "The lattice lengths are the unstrained crystal's, and the bare levels the strained film's.", "hse06_gap_eV": 4.01, "r2scan_rvv10_gap_without_spin_orbit_coupling_eV": 3.28, "spin_orbit_coupling_included": true, "bare_ionisation_energy_eV": 5.48, "bare_electron_affinity_eV": 1.47}, "fit": "3 cells of CaGeN₂(001) on 3 of As₂Te₃(001), with [110] along [1-10], in 88.4 Å² and 222 atoms; the film is strained by +2.7% and −2.9% in the plane and +0.6% along its normal", "values": {"valence_offset_eV": -0.46, "conduction_offset_eV": 2.89, "work_of_separation_J_per_m2": 1.06, "shortest_distance_across_A": 1.8, "interface_dipole_eV": 0.13, "alignment": "straddling (type I), with the lower conduction edge in As₂Te₃ and the higher valence edge in As₂Te₃"}, "standard_errors": {"valence_offset_eV": 0.05, "conduction_offset_eV": 0.05, "interface_dipole_eV": 0.05}, "definitions": {"valence_offset_eV": "The film's valence edge less the substrate's.", "conduction_offset_eV": "The film's conduction edge less the substrate's.", "work_of_separation_J_per_m2": "The energy to part the interface into two relaxed slabs, with the film still strained.", "shortest_distance_across_A": "The shortest distance between an atom of the substrate and one of the film.", "interface_dipole_eV": "How far joining raises the film's levels against the substrate's, from where a common vacuum level puts them.", "standard_errors": "Rough allowances for tied endings, a field in a slab, charge in r²SCAN's bands or a semimetal's gap on the k-mesh. They aren't statistical, and leave out the method's own error."}, "search": ["the learned potential PET-MAD, with D3's dispersion, relaxed 32 placings, and has a work of separation of 1.17 J/m² for this one", "As₂Te₃ ends, before relaxing and in one cell of its face, in As, Te at 1.0 Å, Te at 1.5 Å, As at 3.0 Å", "CaGeN₂ ends, before relaxing and in one cell of its face, in N, CaGe at 0.9 Å, N₂ at 1.8 Å, CaGe at 2.7 Å (the cut goes through a plane of N₂, and leaves it partly filled, with N)"], "other_endings": [], "bonding": "shortest distance across 1.80 Å (N–As, the film's atom first); contacts within 1.17 times their covalent radii and 0.7 Å of both atoms' shortest: N–As 2.3 per nm² at 1.80–1.81 Å, Ge–As 1.1 per nm² at 2.46 Å, Ge–Te 2.3 per nm² at 2.78–2.88 Å, Ca–As 1.1 per nm² at 2.91 Å, Ca–Te 3.4 per nm² at 3.20–3.35 Å", "structure": {"cell_A": [[2.011, 7.327, 0.0], [-12.065, 0.0, 0.0], [0.0, 0.0, 64.0]], "symbols": "As Te Te As Te Te As Te Te As As Te Te As Te Te As Te Te As As Te Te As Te Te As Te Te As As Te Te As Te Te As Te Te As As Te Te As Te Te As Te Te As As Te Te As Te Te As Te Te As As Te Te As Te Te As Te Te As As Te Te As Te Te As Te Te As As Te Te As Te Te As Te Te As N Ca Ge N N Ca Ge N N Ca Ge N N Ca Ge N N Ca Ge N N Ca Ge N N Ca Ge N N Ca Ge N N Ca Ge N N Ca Ge N N Ca Ge N N Ca Ge N N Ca Ge N N Ca Ge N N Ca Ge N N Ca Ge N N Ca Ge N N Ca Ge N N Ca Ge N N Ca Ge N N Ca Ge N N Ca Ge N N Ca Ge N N Ca Ge N N Ca Ge N N Ca Ge N N Ca Ge N N Ca Ge N N Ca Ge N N Ca Ge N N Ca Ge N N Ca Ge N N Ca Ge N", "substrate_atoms": 90, "positions_from_the_learned_potential_A": [[-6.02, 6.98, 7.48], [-8.04, 2.1, 8.33], [-8.03, 5.91, 8.92], [-6.04, 1.3, 10.3], [-6.03, 3.81, 11.39], [-8.04, 0.3, 12.05], [-8.04, 2.82, 13.15], [-8.04, 5.44, 14.61], [-6.03, 1.92, 15.08], [-6.03, 4.35, 16.1], [-8.04, 0.54, 17.36], [-8.04, 2.98, 18.38], [-8.04, 6.78, 18.86], [-6.03, 2.07, 20.32], [-6.03, 4.61, 21.4], [-8.04, 1.1, 22.05], [-8.04, 3.63, 23.14], [-8.04, 6.25, 24.6], [-6.03, 2.73, 25.07], [-6.03, 5.16, 26.09], [-8.04, 1.35, 27.35], [-8.04, 3.79, 28.37], [-6.03, 0.26, 28.85], [-6.03, 2.88, 30.31], [-5.92, 5.46, 31.32], [-8.02, 2.03, 32.16], [-8.12, 4.54, 33.13], [-9.79, 0.13, 34.68], [-5.64, 1.88, 35.61], [-6.57, 4.25, 35.88], [-2.0, 6.98, 7.48], [-4.02, 2.1, 8.33], [-4.01, 5.91, 8.92], [-2.01, 1.3, 10.3], [-2.01, 3.81, 11.39], [-4.02, 0.3, 12.05], [-4.02, 2.82, 13.15], [-4.02, 5.44, 14.61], [-2.01, 1.92, 15.08], [-2.01, 4.35, 16.1], [-4.02, 0.54, 17.36], [-4.02, 2.98, 18.38], [-4.02, 6.78, 18.86], [-2.01, 2.07, 20.32], [-2.01, 4.61, 21.4], [-4.02, 1.1, 22.05], [-4.02, 3.63, 23.14], [-4.02, 6.25, 24.6], [-2.01, 2.73, 25.07], [-2.01, 5.16, 26.09], [-4.02, 1.35, 27.35], [-4.02, 3.79, 28.37], [-2.01, 0.26, 28.85], [-2.01, 2.88, 30.31], [-2.05, 5.41, 31.5], [-4.08, 1.88, 31.97], [-4.1, 4.42, 32.95], [-5.1, 6.45, 35.11], [-1.86, 3.78, 35.95], [-1.97, 6.47, 35.87], [-10.04, 6.98, 7.48], [0.0, 2.1, 8.33], [0.01, 5.91, 8.92], [-10.06, 1.3, 10.3], [-10.05, 3.81, 11.39], [-0.0, 0.3, 12.05], [-0.0, 2.82, 13.15], [-0.0, 5.44, 14.61], [-10.05, 1.92, 15.08], [-10.05, 4.35, 16.1], [-0.0, 0.54, 17.36], [-0.0, 2.98, 18.38], [0.0, 6.78, 18.86], [-10.05, 2.07, 20.32], [-10.05, 4.61, 21.4], [-0.0, 1.1, 22.05], [-0.0, 3.63, 23.14], [-0.0, 6.25, 24.6], [-10.05, 2.73, 25.07], [-10.05, 5.16, 26.09], [-0.0, 1.35, 27.35], [-0.0, 3.79, 28.37], [-10.05, 0.26, 28.85], [-10.05, 2.88, 30.31], [-10.12, 5.43, 31.51], [0.03, 1.97, 32.1], [0.04, 4.62, 33.29], [-2.01, 0.02, 34.29], [-9.89, 3.87, 35.21], [-9.33, 6.18, 36.33], [-10.31, 0.6, 56.52], [-8.01, 5.81, 56.08], [0.14, 6.65, 55.81], [-5.73, 5.45, 55.07], [-10.28, 6.24, 55.06], [-11.37, 0.87, 54.15], [-10.33, 4.61, 54.14], [-8.69, 4.42, 53.3], [-7.23, 7.28, 53.21], [0.37, 7.06, 52.3], [-7.98, 5.83, 52.34], [-9.47, 6.63, 51.5], [-6.52, 5.04, 51.46], [-10.34, 4.61, 50.55], [-11.35, 0.95, 50.58], [-9.73, 0.73, 49.71], [-8.28, 3.61, 49.71], [-8.0, 5.83, 48.75], [0.38, 7.05, 48.79], [-5.78, 5.41, 47.94], [-10.21, 6.25, 47.94], [-11.35, 0.95, 47.0], [-10.35, 4.61, 47.03], [-8.72, 4.39, 46.16], [-7.28, 7.27, 46.16], [0.38, 7.05, 45.19], [-8.0, 5.83, 45.24], [-9.47, 6.63, 44.38], [-6.52, 5.03, 44.38], [-10.34, 4.61, 43.44], [-11.35, 0.95, 43.48], [-9.73, 0.72, 42.61], [-8.28, 3.59, 42.62], [-8.01, 5.81, 41.62], [0.38, 7.09, 41.72], [-5.78, 5.47, 40.82], [-10.23, 6.24, 40.88], [-11.32, 0.94, 39.9], [-10.36, 4.6, 39.96], [-8.71, 4.34, 39.2], [-7.29, 7.18, 38.97], [-9.09, 1.98, 37.7], [-7.85, 5.6, 38.19], [-6.48, 4.45, 37.68], [-0.93, 5.48, 56.52], [-0.64, 3.37, 56.08], [-4.55, 4.2, 55.81], [-10.42, 3.01, 55.07], [-2.91, 3.8, 55.06], [-1.99, 5.76, 54.15], [-2.95, 2.17, 54.14], [-1.32, 1.98, 53.3], [0.15, 4.83, 53.21], [-4.32, 4.62, 52.3], [-0.61, 3.39, 52.34], [-2.1, 4.19, 51.5], [-11.22, 2.59, 51.46], [-2.97, 2.17, 50.55], [-1.97, 5.83, 50.58], [-0.34, 5.61, 49.71], [-0.91, 1.16, 49.71], [-0.63, 3.39, 48.75], [-4.31, 4.61, 48.79], [-10.48, 2.96, 47.94], [-2.84, 3.81, 47.94], [-1.97, 5.83, 47.0], [-2.97, 2.17, 47.03], [-1.35, 1.95, 46.16], [0.1, 4.83, 46.16], [-4.31, 4.61, 45.19], [-0.62, 3.39, 45.24], [-2.1, 4.19, 44.38], [-11.22, 2.59, 44.38], [-2.97, 2.17, 43.44], [-1.97, 5.83, 43.48], [-0.36, 5.62, 42.59], [-0.92, 1.18, 42.65], [-0.68, 3.41, 41.55], [-4.32, 4.67, 41.66], [-10.52, 3.01, 40.96], [-2.91, 3.97, 40.66], [-1.71, 5.97, 39.72], [-3.01, 2.22, 39.97], [-1.37, 2.03, 39.2], [0.13, 4.72, 39.03], [-1.37, 0.58, 37.33], [-0.29, 3.17, 38.18], [-11.27, 1.85, 37.64], [-5.62, 3.04, 56.52], [-5.33, 0.92, 56.08], [-9.24, 1.76, 55.81], [-3.05, 0.56, 55.07], [-7.6, 1.36, 55.06], [-6.68, 3.31, 54.15], [-5.64, 7.05, 54.14], [-4.0, 6.86, 53.3], [-4.55, 2.39, 53.21], [-9.01, 2.17, 52.3], [-5.3, 0.95, 52.34], [-6.79, 1.75, 51.5], [-3.84, 0.15, 51.46], [-5.65, 7.05, 50.55], [-6.66, 3.39, 50.58], [-5.04, 3.17, 49.71], [-3.59, 6.05, 49.71], [-5.32, 0.95, 48.75], [-9.0, 2.17, 48.79], [-3.1, 0.52, 47.94], [-7.53, 1.37, 47.94], [-6.66, 3.39, 47.0], [-5.65, 7.05, 47.03], [-4.03, 6.84, 46.16], [-4.6, 2.39, 46.16], [-9.0, 2.17, 45.19], [-5.32, 0.95, 45.24], [-6.79, 1.74, 44.38], [-3.84, 0.15, 44.38], [-5.65, 7.05, 43.44], [-6.66, 3.39, 43.48], [-5.04, 3.19, 42.56], [-3.62, 6.05, 42.69], [-5.35, 0.93, 41.66], [-9.03, 2.17, 41.69], [-3.14, 0.64, 40.99], [-7.57, 1.35, 40.8], [-6.65, 3.37, 39.94], [-5.66, 7.07, 39.86], [-4.03, 6.9, 38.96], [-4.62, 2.33, 39.07], [-4.23, 4.58, 38.12], [-5.09, 0.87, 38.07], [-1.62, 7.15, 37.53]], "relaxed_positions_A": [[-6.02, 6.98, 7.48], [-8.04, 2.1, 8.33], [-8.03, 5.91, 8.92], [-6.04, 1.3, 10.3], [-6.03, 3.81, 11.39], [-8.04, 0.3, 12.05], [-8.04, 2.82, 13.15], [-8.04, 5.44, 14.61], [-6.03, 1.92, 15.08], [-6.03, 4.35, 16.1], [-8.04, 0.54, 17.36], [-8.04, 2.98, 18.38], [-8.04, 6.78, 18.86], [-6.03, 2.07, 20.32], [-6.03, 4.61, 21.4], [-8.04, 1.1, 22.05], [-8.04, 3.63, 23.14], [-8.04, 6.25, 24.6], [-6.03, 2.73, 25.07], [-6.03, 5.16, 26.09], [-8.04, 1.35, 27.35], [-8.04, 3.79, 28.37], [-6.03, 0.26, 28.85], [-6.03, 2.88, 30.31], [-5.97, 5.42, 31.33], [-8.04, 2.0, 32.12], [-8.17, 4.47, 33.23], [-9.82, 0.05, 34.56], [-5.58, 1.89, 35.54], [-6.52, 4.24, 35.84], [-2.0, 6.98, 7.48], [-4.02, 2.1, 8.33], [-4.01, 5.91, 8.92], [-2.01, 1.3, 10.3], [-2.01, 3.81, 11.39], [-4.02, 0.3, 12.05], [-4.02, 2.82, 13.15], [-4.02, 5.44, 14.61], [-2.01, 1.92, 15.08], [-2.01, 4.35, 16.1], [-4.02, 0.54, 17.36], [-4.02, 2.98, 18.38], [-4.02, 6.78, 18.86], [-2.01, 2.07, 20.32], [-2.01, 4.61, 21.4], [-4.02, 1.1, 22.05], [-4.02, 3.63, 23.14], [-4.02, 6.25, 24.6], [-2.01, 2.73, 25.07], [-2.01, 5.16, 26.09], [-4.02, 1.35, 27.35], [-4.02, 3.79, 28.37], [-2.01, 0.26, 28.85], [-2.01, 2.88, 30.31], [-2.05, 5.42, 31.43], [-4.05, 1.89, 31.96], [-4.06, 4.44, 32.94], [-5.06, 6.49, 35.07], [-1.87, 3.8, 35.87], [-2.01, 6.48, 35.84], [-10.04, 6.98, 7.48], [0.0, 2.1, 8.33], [0.01, 5.91, 8.92], [-10.06, 1.3, 10.3], [-10.05, 3.81, 11.39], [-0.0, 0.3, 12.05], [0.0, 2.82, 13.15], [0.0, 5.44, 14.61], [-10.05, 1.92, 15.08], [-10.05, 4.35, 16.1], [0.0, 0.54, 17.36], [0.0, 2.98, 18.38], [0.0, 6.78, 18.86], [-10.05, 2.07, 20.32], [-10.05, 4.61, 21.4], [0.0, 1.1, 22.05], [0.0, 3.63, 23.14], [0.0, 6.25, 24.6], [-10.05, 2.73, 25.07], [-10.05, 5.16, 26.09], [0.0, 1.35, 27.35], [0.0, 3.79, 28.37], [-10.05, 0.26, 28.85], [-10.05, 2.88, 30.31], [-10.09, 5.43, 31.53], [0.02, 1.95, 32.04], [0.04, 4.64, 33.3], [-2.03, -0.01, 34.25], [-9.94, 3.81, 35.21], [-9.29, 6.16, 36.28], [-10.3, 0.59, 56.48], [-8.0, 5.8, 56.04], [0.15, 6.64, 55.78], [-5.72, 5.44, 55.03], [-10.27, 6.23, 55.03], [-11.36, 0.86, 54.12], [-10.32, 4.6, 54.1], [-8.68, 4.41, 53.26], [-7.22, 7.27, 53.17], [0.38, 7.05, 52.26], [-7.97, 5.82, 52.3], [-9.46, 6.62, 51.46], [-6.51, 5.02, 51.43], [-10.33, 4.6, 50.51], [-11.34, 0.93, 50.55], [-9.72, 0.72, 49.68], [-8.27, 3.6, 49.68], [-7.99, 5.82, 48.71], [0.39, 7.04, 48.76], [-5.77, 5.4, 47.9], [-10.2, 6.24, 47.9], [-11.34, 0.93, 46.96], [-10.34, 4.6, 46.99], [-8.71, 4.38, 46.12], [-7.27, 7.26, 46.12], [0.39, 7.04, 45.16], [-7.99, 5.82, 45.2], [-9.46, 6.62, 44.35], [-6.51, 5.02, 44.35], [-10.33, 4.6, 43.4], [-11.34, 0.93, 43.44], [-9.72, 0.71, 42.55], [-8.26, 3.59, 42.56], [-8.0, 5.81, 41.61], [0.38, 7.07, 41.68], [-5.76, 5.45, 40.77], [-10.22, 6.23, 40.83], [-11.33, 0.92, 39.92], [-10.35, 4.6, 39.92], [-8.71, 4.32, 39.15], [-7.29, 7.16, 38.96], [-9.06, 2.03, 37.83], [-7.83, 5.58, 38.17], [-6.47, 4.43, 37.62], [-0.92, 5.47, 56.48], [-0.63, 3.36, 56.04], [-4.54, 4.19, 55.78], [-10.41, 2.99, 55.03], [-2.9, 3.79, 55.03], [-1.98, 5.75, 54.12], [-2.94, 2.15, 54.1], [-1.31, 1.97, 53.26], [0.16, 4.82, 53.17], [-4.31, 4.61, 52.26], [-0.6, 3.38, 52.3], [-2.09, 4.18, 51.46], [-11.21, 2.58, 51.43], [-2.96, 2.16, 50.51], [-1.96, 5.82, 50.55], [-0.33, 5.6, 49.68], [-0.9, 1.15, 49.68], [-0.62, 3.38, 48.71], [-4.3, 4.6, 48.76], [-10.47, 2.95, 47.9], [-2.83, 3.8, 47.9], [-1.96, 5.82, 46.96], [-2.96, 2.16, 46.99], [-1.34, 1.94, 46.12], [0.11, 4.82, 46.12], [-4.3, 4.6, 45.16], [-0.61, 3.38, 45.2], [-2.09, 4.18, 44.35], [-11.21, 2.58, 44.35], [-2.96, 2.16, 43.4], [-1.96, 5.82, 43.44], [-0.35, 5.61, 42.54], [-0.9, 1.17, 42.59], [-0.67, 3.4, 41.55], [-4.3, 4.66, 41.63], [-10.52, 3.0, 40.9], [-2.9, 3.97, 40.6], [-1.7, 5.95, 39.72], [-3.0, 2.2, 39.94], [-1.37, 2.0, 39.16], [0.13, 4.72, 38.96], [-1.36, 0.53, 37.32], [-0.26, 3.13, 38.17], [-11.24, 1.83, 37.61], [-5.61, 3.03, 56.48], [-5.32, 0.91, 56.04], [-9.23, 1.75, 55.78], [-3.04, 0.55, 55.03], [-7.59, 1.35, 55.03], [-6.67, 3.3, 54.12], [-5.63, 7.04, 54.1], [-3.99, 6.85, 53.26], [-4.54, 2.38, 53.17], [-9.0, 2.16, 52.26], [-5.29, 0.94, 52.3], [-6.78, 1.74, 51.46], [-3.83, 0.14, 51.43], [-5.64, 7.04, 50.51], [-6.65, 3.38, 50.55], [-5.03, 3.16, 49.68], [-3.58, 6.04, 49.68], [-5.31, 0.94, 48.71], [-8.99, 2.16, 48.76], [-3.09, 0.51, 47.9], [-7.52, 1.36, 47.9], [-6.65, 3.38, 46.96], [-5.64, 7.04, 46.99], [-4.02, 6.82, 46.12], [-4.58, 2.38, 46.12], [-8.99, 2.16, 45.16], [-5.31, 0.94, 45.2], [-6.78, 1.73, 44.35], [-3.83, 0.14, 44.35], [-5.64, 7.04, 43.4], [-6.65, 3.38, 43.44], [-5.04, 3.18, 42.5], [-3.61, 6.04, 42.63], [-5.34, 0.92, 41.64], [-9.02, 2.17, 41.65], [-3.14, 0.63, 40.95], [-7.57, 1.36, 40.73], [-6.63, 3.37, 39.96], [-5.65, 7.06, 39.83], [-4.03, 6.88, 38.91], [-4.63, 2.31, 39.05], [-4.22, 4.55, 38.14], [-5.07, 0.85, 38.06], [-1.62, 7.13, 37.48]], "largest_force_eV_per_A": 0.055}, "notes_on_the_results": {"warnings": ["The slab of CaGeN₂ carries a field, by which its levels are put 0.33 eV lower at the interface than in its middle. The values are less sure for that.", "Alone, the slab of CaGeN₂ has states deep in its gap, as a face that isn't fully reconstructed does. Its bare levels, the dipole and the work may therefore be far from a real surface's, and so may the line-up where the crystals hardly bond.", "The joined cell has rearranged, moving an atom of As in As₂Te₃ by 1.8 Å, and another search could end elsewhere."]}, "run_times": ["structure search with the learned potential PET-MAD and D3 (222 atoms): 511 s on 16 vCPUs (AMD EPYC).", "r²SCAN+rVV10 potentials and edges of a bulk crystal in our DFT code, 2 runs (8 to 10 atoms): 5 to 6 s each on 16 vCPUs (AMD EPYC).", "HSE06 band edges of a bulk crystal in our DFT code, 2 runs (8 to 10 atoms): 9 to 19 s each on 16 vCPUs (AMD EPYC, Intel Xeon).", "r²SCAN+rVV10 relaxation of a slab in our DFT code, 3 runs (90 to 222 atoms): 169 to 3,369 s each on 16 vCPUs (Intel Xeon).", "r²SCAN+rVV10 single point of a slab in our DFT code (222 atoms): 1,512 s on 60 vCPUs (Intel Xeon).", "r²SCAN+rVV10 single point of a slab in our DFT code, 2 runs (90 to 132 atoms): 166 to 352 s each on 16 vCPUs (Intel Xeon).", "r²SCAN+rVV10 single point of a slab in our DFT code, with no result as it stopped with an error, 2 runs: 1,731 to 2,302 s each on 16 vCPUs (Intel Xeon)."]}